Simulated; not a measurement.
{"reaction": "Ru(C2H5)Cp(CO)2 + SiH2Cl2 → RuCpCl(CO)2 + SiH2ClCH2CH3", "what": "Exchange of ligands in the gas: C2H5 on Ru changes places with Cl on the Si of SiH2Cl2.", "abbreviations": {"Cp": "cyclopentadienyl, C5H5"}, "about": "One reaction of two uncharged molecules in the gas. The first is a precursor for atomic layer or chemical vapour deposition, a fragment of one or the product of its earlier exchanges, and the other a co-reactant, etchant, by-product or radical that it may meet. Such reactions run where doses overlap, and are only analogues of those on a surface. The reaction was listed by rule, so the same pair may react faster in another way, and its molecules may never have been made. Each is taken as a monomer, though some, such as BH3 and many of Al's, dimerise. Formulas show which atoms are joined, and no multiple bonds.", "method": {"program": "PySCF 2.15.1, in Gaussian basis sets with density fitting. Elements beyond Kr have scalar-relativistic core potentials, and lighter ones no relativity.", "search": "The learned potential OrbMol-v2 searched each molecule's shapes, conformers and spins. It sought the path from random guesses with the bonds half made, and by drawing the free molecules together, and followed each saddle down on both sides. Isomers of one complex are taken to interconvert freely.", "structures": "The lowest few forms of each molecule and the lowest path's saddles were relaxed in ωB97X-D3(BJ), in def2-TZVP with def2-SVP on C and H. So were that path's intermediates, and the reactants' complex and the deepest one where the potential binds them by over 34 kJ/mol, in one whole spin. That functional also gave the harmonic vibrations (by finite differences), the dipoles, the Mayer bond orders and the Hirshfeld charges, whose free atoms are spherical, spin-restricted Hartree–Fock ones.", "energies": "Single points on those structures in def2-TZVPD, with no counterpoise correction. ωB97M-V is the main method, and each molecule has the spin that is lowest in it. Open shells are unrestricted, and so is a singlet saddle, pair's complex or molecule with a partly filled d shell, where ωB97X-D3(BJ) finds that lower. Those states were tested for stability only in that functional, from which the others start. The d⁰ molecules of Cr, Ru and Os were tested too, unless a doubt says otherwise, but are taken as open shells only where all four functionals prefer that by 8 kJ/mol or more, since exact exchange favours it. Other singlet molecules are restricted and untested. r²SCAN has no exact exchange, and usually puts barriers too low. Spin–orbit coupling is left out, but for the levels of free O, OH and halogen atoms, which are from separate first-order PBE0 runs in our DFT code.", "thermal_terms": "Ideal gases at 1 bar, of rigid rotors with unscaled harmonic vibrations, each in one conformer. The entropy of modes under about 100 cm⁻¹ is damped by Grimme's formula. All the methods share these terms.", "rates": "Transition-state theory from the free reactants over each saddle, with Eckart's tunnelling. That is in series with their meeting, as hard spheres 5 Å across, and with the products' parting, by detailed balance with such a meeting (or for a single product, with its falling apart at kT/h). They're forward rates, in the limit of high pressure, with any complex in a steady state. An error of 10 kJ/mol changes one eightfold at 300 °C. The shared entropies' error can be tenfold too, and isn't in the spread."}, "known_errors": ["Against measurements on small molecules, ωB97M-V missed three of our five marks. Its reaction enthalpies are off by 7 kJ/mol on average (8%) in 27 cases with no transition metal, which passed, and by 20 (24%) in 14 with one, which missed. Its 16 rates of abstraction are off threefold on average, which passed. Its 12 other rates are off twentyfold, and their changes between like cases by 106%, which missed. The worst are its only two of transition metals: Ti(NMe2)4 with NH3 is ten million times too slow, for no known reason, and Fe(CO)4 with H2, which changes spin, 20,000 times too fast. Its 20 activation energies are off by 7 kJ/mol (42%), which missed. In that order CCSD(T), which lacks that Ti case, is off by 6%, 16%, elevenfold, eightfold and 21%. Four more cases have no calculated rate. Nearly all the rates are of silanes and germanes, and none is of Mo, W, Ru, Rh or Ir, nor of an exchange between centres, a silylation, an addition to an oxo or a transfer of O.", "DFT refines only the potential's lowest saddle for a stage, unless that fails. "], "molecules": {"Ru(C2H5)Cp(CO)2": {"spin": "singlet", "reacting_bonds": ["Ru–C 2.13 Å, order 0.91"], "charges_e": ["Ru +0.33"], "dipole_D": 2.94, "symmetry_number": 1}, "SiH2Cl2": {"spin": "singlet", "reacting_bonds": ["Si–Cl 2.04 Å, order 1.18"], "charges_e": ["Si +0.35"], "dipole_D": 1.23, "symmetry_number": 2}, "RuCpCl(CO)2": {"spin": "singlet", "reacting_bonds": ["Ru–Cl 2.37 Å, order 0.89"], "charges_e": ["Ru +0.33"], "dipole_D": 5.83, "symmetry_number": 1}, "SiH2ClCH2CH3": {"spin": "singlet", "reacting_bonds": ["Si–C 1.86 Å, order 1.08"], "charges_e": ["Si +0.34"], "dipole_D": 1.96, "symmetry_number": 1}}, "reaction_enthalpy_at_298_K_kJ_mol": {"ωB97M-V": -10.5, "PW6B95-D3(BJ)": -7.6, "PBE0-D3(BJ)": -5.0, "r²SCAN-D4": 2.1, "range": "12.6 kJ/mol, of values near zero", "signs": "differ"}, "of_which_zero_point_kJ_mol": -1.4, "reaction_entropy_at_298_K_J_mol_K": 16.1, "ωB97M-V_reaction_free_energy_at_1_bar_kJ_mol": {"100 °C": -16.4, "200 °C": -17.8, "300 °C": -19.1, "400 °C": -20.5}, "doubts": ["Some of these results are doubtful; see the notes after them."], "notes_on_the_results": {"doubts": ["On the potential the singlet saddle's descent towards the reactants stops in a strained form, about 114 kJ/mol over them. The way between the two wasn't sought, so the barrier may be higher."]}, "run_times": ["search over shapes, conformers and spins, with the learned potential OrbMol-v2, 4 runs (5 to 22 atoms): 13 to 219 s each on 4 vCPUs (AMD EPYC, Intel Xeon).", "ωB97X-D3(BJ) relaxations and vibrations, and single points in four functionals, in PySCF, 2 runs (16 to 22 atoms): 3,258 to 4,046 s each on 8 vCPUs (AMD EPYC, Intel Xeon).", "ωB97X-D3(BJ) relaxations and vibrations, and single points in four functionals, in PySCF, 2 runs (5 to 11 atoms): 66 to 284 s each on 4 vCPUs (AMD EPYC).", "search for a reaction's path, with the learned potential OrbMol-v2, 2 runs (27 atoms): 1,354 to 2,122 s each on 16 vCPUs (AMD EPYC, Intel Xeon).", "ωB97X-D3(BJ) saddle search and vibrations, and single points in four functionals, in PySCF, 2 runs (27 atoms): 5,171 to 9,033 s each on 16 vCPUs (AMD EPYC, Intel Xeon)."]}